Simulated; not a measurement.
{"series": "Ordered monolayers: R = dodecyl; bare α-Al₂O₃(1-102); 2.74 molecules per nm²", "what_changes": "the head", "about": "These values are gathered from the members' own records, and the series may have further members that aren't given here. A pair of members is compared in the methods that have both. The methods disagree on it if two put it in opposite orders, each by more than any stated margin, and it's otherwise too close to tell if one is within that margin. Signs are counted likewise. A percentage is null where the mean size is within the margin. Agreement between methods doesn't show that they're right.", "quantities": [{"quantity": "the energy of the equation, per molecule, in eV", "methods_and_checks": ["Plane-wave PAW DFT in VASP 6.6.1, at 0 K with no vibrations. rev-vdW-DF2 relaxed the structures, and r²SCAN+rVV10, optB88-vdW and BEEF-vdW are single points on those. These calculations missed our marks against measured monolayers, as their changes of work function are off by 69 to 87%, mostly too negative, and their energies are unchecked. A second, harder search of 55 random layers found a packing over 0.1 eV lower for 3 of them, by up to 0.3 eV (16%). It moved their changes of work function, which depend strongly on the packing, by about 0.14 eV (12%) on average, and by up to 1.6 eV."], "members": [{"member": "R–COOH → RCOO* + H*", "rev-vdW-DF2": -3.79, "r²SCAN+rVV10": -4.04, "optB88-vdW": -4.31, "BEEF-vdW": -3.36}, {"member": "R–NH₂ → RNH₂*", "rev-vdW-DF2": -2.66, "r²SCAN+rVV10": -2.8, "optB88-vdW": -3.12, "BEEF-vdW": -2.12}, {"member": "R–OH → RO* + H*", "rev-vdW-DF2": -2.6, "r²SCAN+rVV10": -2.72, "optB88-vdW": -3.07, "BEEF-vdW": -2.09}, {"member": "R–PO(OH)₂ → RPO₃H* + H*", "note": "Protons moved as it relaxed. In each cell the molecules have given 3 to the face, where by the equation they give 2. The values are of the relaxed structure.", "rev-vdW-DF2": -4.86, "r²SCAN+rVV10": -5.18, "optB88-vdW": -5.39, "BEEF-vdW": -4.25}, {"member": "R–SH → RS* + H*", "rev-vdW-DF2": -2.23, "r²SCAN+rVV10": -2.31, "optB88-vdW": -2.65, "BEEF-vdW": -1.79}, {"member": "R–SO₃H → RSO₃* + H*", "rev-vdW-DF2": -4.17, "r²SCAN+rVV10": -4.48, "optB88-vdW": -4.73, "BEEF-vdW": -3.69}], "agreement": {"margin": 0.1, "all methods": {"on_each_member's_sign": {"agree": 6, "disagree": 0}, "on_each_pair's_order": {"agree": 14, "disagree": 0, "too_close_to_tell": 1}}, "r²SCAN+rVV10 against rev-vdW-DF2": {"on_each_member's_sign": {"agree": 6, "disagree": 0}, "on_each_pair's_order": {"agree": 14, "disagree": 0, "too_close_to_tell": 1}, "mean_difference": -0.203, "mean_absolute_difference_as_percent_of_the_mean_size": 6.0, "mean_absolute_difference_in_changes_between_members_as_percent_of_their_mean_size": 9.9}, "optB88-vdW against rev-vdW-DF2": {"on_each_member's_sign": {"agree": 6, "disagree": 0}, "on_each_pair's_order": {"agree": 14, "disagree": 0, "too_close_to_tell": 1}, "mean_difference": -0.493, "mean_absolute_difference_as_percent_of_the_mean_size": 14.6, "mean_absolute_difference_in_changes_between_members_as_percent_of_their_mean_size": 5.1}, "BEEF-vdW against rev-vdW-DF2": {"on_each_member's_sign": {"agree": 6, "disagree": 0}, "on_each_pair's_order": {"agree": 14, "disagree": 0, "too_close_to_tell": 1}, "mean_difference": 0.502, "mean_absolute_difference_as_percent_of_the_mean_size": 14.8, "mean_absolute_difference_in_changes_between_members_as_percent_of_their_mean_size": 6.5}}}, {"quantity": "the change of work function, in eV", "methods_and_checks": ["Plane-wave PAW DFT in VASP 6.6.1, at 0 K with no vibrations. rev-vdW-DF2 relaxed the structures, and r²SCAN+rVV10, optB88-vdW and BEEF-vdW are single points on those. These calculations missed our marks against measured monolayers, as their changes of work function are off by 69 to 87%, mostly too negative, and their energies are unchecked. A second, harder search of 55 random layers found a packing over 0.1 eV lower for 3 of them, by up to 0.3 eV (16%). It moved their changes of work function, which depend strongly on the packing, by about 0.14 eV (12%) on average, and by up to 1.6 eV."], "members": [{"member": "R–COOH → RCOO* + H*", "rev-vdW-DF2": -1.04, "r²SCAN+rVV10": -1.03, "optB88-vdW": -1.04, "BEEF-vdW": -0.97}, {"member": "R–NH₂ → RNH₂*", "rev-vdW-DF2": -2.04, "r²SCAN+rVV10": -2.05, "optB88-vdW": -2.05, "BEEF-vdW": -2.03}, {"member": "R–OH → RO* + H*", "rev-vdW-DF2": -0.69, "r²SCAN+rVV10": -0.65, "optB88-vdW": -0.69, "BEEF-vdW": -0.62}, {"member": "R–PO(OH)₂ → RPO₃H* + H*", "note": "Protons moved as it relaxed. In each cell the molecules have given 3 to the face, where by the equation they give 2. The values are of the relaxed structure.", "rev-vdW-DF2": -0.23, "r²SCAN+rVV10": -0.16, "optB88-vdW": -0.22, "BEEF-vdW": -0.13}, {"member": "R–SH → RS* + H*", "rev-vdW-DF2": 0.16, "r²SCAN+rVV10": 0.24, "optB88-vdW": 0.17, "BEEF-vdW": 0.24}, {"member": "R–SO₃H → RSO₃* + H*", "rev-vdW-DF2": -0.73, "r²SCAN+rVV10": -0.69, "optB88-vdW": -0.73, "BEEF-vdW": -0.66}], "agreement": {"margin": 0.3, "all methods": {"on_each_member's_sign": {"agree": 4, "disagree": 0, "too_close_to_tell": 2}, "on_each_pair's_order": {"agree": 14, "disagree": 0, "too_close_to_tell": 1}}, "r²SCAN+rVV10 against rev-vdW-DF2": {"on_each_member's_sign": {"agree": 4, "disagree": 0, "too_close_to_tell": 2}, "on_each_pair's_order": {"agree": 14, "disagree": 0, "too_close_to_tell": 1}, "mean_difference": 0.0383, "mean_absolute_difference_as_percent_of_the_mean_size": 5.1, "mean_absolute_difference_in_changes_between_members_as_percent_of_their_mean_size": 4.7}, "optB88-vdW against rev-vdW-DF2": {"on_each_member's_sign": {"agree": 4, "disagree": 0, "too_close_to_tell": 2}, "on_each_pair's_order": {"agree": 14, "disagree": 0, "too_close_to_tell": 1}, "mean_difference": 0.00167, "mean_absolute_difference_as_percent_of_the_mean_size": 0.6, "mean_absolute_difference_in_changes_between_members_as_percent_of_their_mean_size": 1.0}, "BEEF-vdW against rev-vdW-DF2": {"on_each_member's_sign": {"agree": 4, "disagree": 0, "too_close_to_tell": 2}, "on_each_pair's_order": {"agree": 14, "disagree": 0, "too_close_to_tell": 1}, "mean_difference": 0.0667, "mean_absolute_difference_as_percent_of_the_mean_size": 8.2, "mean_absolute_difference_in_changes_between_members_as_percent_of_their_mean_size": 3.6}}}]}